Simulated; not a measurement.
{"formula": "Fr3Ag2F9", "space_group": "P-3m1", "property": "orbital make-up of the electronic states", "method": {"name": "r²SCAN, with Löwdin's projections of the states", "program": "our DFT code", "known_error": "In our tests on 61 crystals, our DFT code and VASP agreed within 0.05 eV on a centre and 1 point on a share nine times in ten, but another choice of orbitals often changes a share by 10 to 60% of itself, and typically moves a centre by 0.1 eV, or by 0.3 for an early metal's d and 0.7 for a metal's p."}, "notes": ["Our DFT code projects the states on free atoms' orbitals, made orthogonal by Löwdin's method, and our own script averages over energy, so counts and shares are approximate.", "A shell's centre is the mean energy of the middle 80% of its filled states, over all its element's atoms, and its marks are the means around their 10% and 90% points. Its count includes its share of the bonds, so a formally empty shell has one too.", "What a shell has below the lowest energy that is counted, as in the 2s bands of N, O and F, is left out, so its count can be short.", "Energies are from the valence-band top, and states are counted down to −12 eV. A shell may have gaps between its marks, so its centre is a mean and needn't be a level. Weight in a distant band can pull a mark far out, and the centre too.", "The shares of the highest filled and the lowest empty state are means over any states that are degenerate with them. Those within 0.3 eV can differ, since a flatter band nearby can outweigh that state.", "The rest of the states lies in shells that aren't named, such as most elements' outer s, or in no orbital, as between the atoms. Most metals' empty p shells aren't projected on, so their neighbours' counts and shares take in part of that weight.", "The values leave out spin–orbit coupling.", "The remaining notes are on the crystal's structure and ground state.", "Nearly all the compounds of Fr from which the hull is built are copies of like elements' compounds, so a missing competing phase is likelier than usual.", "r²SCAN can choose the wrong magnetic order, or give one to a crystal that really has none."], "caution": "The crystal's structure or ground state is in some doubt; see the notes after the results.", "structure": {"cell": {"a": 6.365, "c": 8.059}, "sites": [["Fr", "1a", 0, 0, 0], ["Fr", "2d", "1/3", "2/3", 0.3614], ["Ag", "2d", "1/3", "2/3", 0.8578], ["F", "3e", 0.5, 0, 0], ["F", "6i", 0.1845, 0.8155, 0.709]], "relaxed_in": "r²SCAN", "starting_structure": "a guess, made by putting other elements into another crystal's structure, with its cell estimated from like compounds, by learned potentials and a fit to DFT's volumes"}, "values": {"filled_shells": {"Ag 4d": {"electrons_per_atom": 9.0, "centre_eV": -3.28, "lower_mark_eV": -5.3, "upper_mark_eV": -0.5}, "F 2p": {"electrons_per_atom": 5.6, "centre_eV": -1.95, "lower_mark_eV": -4.4, "upper_mark_eV": -0.6}}, "shares_within_0.3_eV_of_the_valence_band_top_percent": {"F 2p": 61, "Ag 4d": 36, "the rest": 3}, "shares_within_0.3_eV_of_the_conduction_band_bottom_percent": {"F 2p": 52, "Ag 4d": 44, "the rest": 3}, "shares_of_the_highest_filled_state_percent": {"F 2p": 60, "Ag 4d": 37, "the rest": 2}, "shares_of_the_lowest_empty_state_percent": {"F 2p": 51, "Ag 4d": 45, "the rest": 4}}, "ground_state": {"method": "r²SCAN", "program": "our DFT code", "energy_above_hull_meV_per_atom": 25, "magnetic_order": "antiferromagnetic"}, "notes_on_the_results": {"notes": ["The remaining notes are on the crystal's structure and ground state.", "Without a U, the gap in r²SCAN of a compound with moments on an open d shell can be several times too narrow."]}, "run_times": {"this_property": ["Our DFT code, r²SCAN single point with density of states (14 atoms, 75 k-points, 700-point k-mesh for the density of states, spin-polarised): 2.1 min on 16 vCPUs (Intel Xeon)."]}}